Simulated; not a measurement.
{"series": "Local modes of Mg_Si in 4H-SiC, by charge", "what_changes": "the charge", "about": "These values are gathered from the members' own records, and the series may have further members that aren't given here. A pair of members is compared in the methods that have both. The methods disagree on it if two put it in opposite orders, each by more than any stated margin, and it's otherwise too close to tell if one is within that margin. Signs are counted likewise. A percentage is null where the mean size is within the margin. Agreement between methods doesn't show that they're right.", "quantities": [{"quantity": "the harmonic wavenumber of the highest local vibrational mode of the defect's light atoms and their neighbours, in cm⁻¹", "methods_and_checks": ["Plane-wave PAW DFT in VASP, by finite displacements, in cells of 64 to 224 sites. Each method relaxes the defect itself, on one fixed lattice. A mode counts as local only outside the host's phonon bands, so a defect with none may still vibrate faster than one whose mode lies in a gap between them. Another method's value is for the mode that is highest in r²SCAN, though it may not be that method's own highest. It's r²SCAN's value times their ratio, which may be from a smaller cell or fewer k-points. A small v is a vacancy. For modes of heavier atoms, r²SCAN passed a check against 45 measured lines in semiconductors, with none in an oxide. It found no mode for one. Its harmonic values of the rest were 2.0% off on average and 9% at worst, and its changes between defects in one host were 8% off, with the right sign in 269 of the 270 that were over 3%. HSE06 was about 2% off, and PBEsol and RPBE 3 to 4% too low."], "members": [{"member": "-2", "note": "In r²SCAN it lies 1% above the host's phonon bands, but so near them that the longest longitudinal optical waves, which the cell lacks, may reach it. It's mostly a motion of the atoms about the light ones.", "r²SCAN": 968.0, "HSE06": 974.0, "PBEsol": 951.0, "RPBE": 957.0}, {"member": "-1", "note": "In r²SCAN it lies in the gap between the host's phonon bands, from 627 to 740 cm⁻¹. It's mostly a motion of the atoms about the light ones.", "r²SCAN": 706.0, "HSE06": 707.0, "PBEsol": 692.0, "RPBE": 698.0}, {"member": "0", "note": "In r²SCAN it lies in the gap between the host's phonon bands, from 627 to 740 cm⁻¹. It's mostly a motion of the atoms about the light ones.", "r²SCAN": 711.0, "HSE06": 717.0, "PBEsol": 689.0, "RPBE": 698.0}, {"member": "+1", "note": "In r²SCAN it lies in the gap between the host's phonon bands, from 627 to 740 cm⁻¹. It's mostly a motion of the atoms about the light ones.", "r²SCAN": 662.0, "HSE06": 658.0, "PBEsol": 648.0, "RPBE": 654.0}], "agreement": {"margin": 10.0, "all methods": {"on_each_member's_sign": {"agree": 4, "disagree": 0}, "on_each_pair's_order": {"agree": 5, "disagree": 0, "too_close_to_tell": 1}}, "HSE06 against r²SCAN": {"on_each_member's_sign": {"agree": 4, "disagree": 0}, "on_each_pair's_order": {"agree": 5, "disagree": 0, "too_close_to_tell": 1}, "mean_difference": 2.25, "mean_absolute_difference_as_percent_of_the_mean_size": 0.6, "mean_absolute_difference_in_changes_between_members_as_percent_of_their_mean_size": 3.8}, "PBEsol against r²SCAN": {"on_each_member's_sign": {"agree": 4, "disagree": 0}, "on_each_pair's_order": {"agree": 5, "disagree": 0, "too_close_to_tell": 1}, "mean_difference": -16.8, "mean_absolute_difference_as_percent_of_the_mean_size": 2.2, "mean_absolute_difference_in_changes_between_members_as_percent_of_their_mean_size": 2.9}, "RPBE against r²SCAN": {"on_each_member's_sign": {"agree": 4, "disagree": 0}, "on_each_pair's_order": {"agree": 5, "disagree": 0, "too_close_to_tell": 1}, "mean_difference": -10.0, "mean_absolute_difference_as_percent_of_the_mean_size": 1.3, "mean_absolute_difference_in_changes_between_members_as_percent_of_their_mean_size": 2.0}}}]}